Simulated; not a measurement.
{"material": "P6₃/mmc Hf(0001) on Pm-3m SrTiO₃(100)", "family": "metals on semiconductors and insulators", "design": {"substrate": "SrTiO3", "film": "Hf", "fit": 1}, "method": "One abrupt interface between two stoichiometric slabs in vacuum, at 0 K, with the film strained to the substrate. Indices are on the axes of each space group's standard setting. Each crystal was relaxed beforehand in r²SCAN+rVV10 in VASP. The learned potential PET-MAD ranked its faces and endings, and with D3 chose the arrangement, and but for magnetic metals and some other magnets set the film's thinning and inner displacements and each slab's far face, which DFT holds as they are. r²SCAN+rVV10 in our DFT code (PAW, 480 eV, dipole correction) relaxed up to 6 Å on each side of the interface, and the same atoms of each slab alone, for up to three pairs of endings. The values are those of the pair with the highest work of separation less the cost of its two cuts, which is the potential's less what the bare slabs gain in DFT. Band edges are those of the unstrained bulk crystals in HSE06, plus any spin–orbit shift from r²SCAN in VASP, lined up by the atoms' potentials in each slab's middle, and followed to the interface along any field there.", "check_against_measurements": {"summary": "The barriers were compared with published measurements on 249 pairs, whatever face was measured and with a pair's two barriers related by its measured gap, and were 0.45 eV off for electrons and 0.53 for holes (root mean square), with the largest misses on wide gaps. Their differences between two substrates under one metal beat predicting none, though for electrons only narrowly without the gaps of over 5 eV, but those between two metals on one substrate didn't: they were 0.44 eV off against 0.38, though 70% of those measured at 0.2 eV or more had the right sign. The works were compared with those of 62 pairs, mostly from liquid drops on ceramics or glass and then raised by 28% (the median by which the solid metals' calculated surface energies exceed their liquids' measured surface tensions), and were 0.76 J/m² too high on average, most of all on nitrides, SiC and diamond, and their differences were worse than predicting none (1.04 against 0.54 J/m²). The dipole is unchecked. Where two metals' barriers were calculated to differ by 0.65 eV or more, the measured difference was typically a third of that, so a ranking of metals is the calculation's, and may not hold in real contacts. The 25 electron barriers that were calculated at 0.6 eV or less, with 1.5 eV or more for holes, were 0.5 eV too low on average. About a fifth of the library was added after this comparison: most of its magnets, ordered alloys and semimetals, every crystal of over 24 atoms, and those with Pr, Nd or a noble gas. Eleven electron barriers with those metals, seven of them Cr's, were then 0.77 eV off, or 0.43 without Cr on BN, which was 2.2 eV too low. Three more were stopped unfinished.", "properties": {"electron barrier": {"bar": "missed, with an error in a change of substrate of 0.63 eV, against a bar of 0.40 and 1.31 for predicting no change", "least_change_taken_as_resolved": "0.65 eV"}, "hole barrier": {"bar": "missed, with an error in a change of substrate of 0.80 eV, against a bar of 0.40 and 1.71 for predicting no change", "least_change_taken_as_resolved": "0.8 eV"}}, "failed": {"a barrier's change between two metals on one substrate": "an error of 0.44 eV, against a bar of 0.40 and 0.38 for predicting no change", "work of separation": "an error in a change of 1.04 J/m², against a bar of 0.45 and 0.54 for predicting no change"}}, "known_limit": "Against measurements of liquid metals on crystals with a gap, this method's works of separation did worse than predicting no change. They are those of ideal, clean faces, and can be many times the measured ones, above all on diamond, SiC and nitrides.", "warnings": ["Nothing tests how far the two crystals would react in time, or whether this interface could be grown. Other faces, endings or oxygen contents can give very different values."], "caution": "Some of these results are doubtful; see the notes after them.", "substrate": {"formula": "SrTiO3", "space_group": "Pm-3m", "lattice_lengths_A": [3.902, 3.902, 3.902], "face": "(100)", "cells_in_the_ending": 1, "outer_planes_before_relaxing": "TiO₂, SrO at 2.0 Å", "on_the_relaxed_bare_face": "each element's outermost atom lies at a depth of 0.0 Å for O, 0.1 Å for Ti and 1.8 Å for Sr", "hse06_gap_eV": 3.34, "r2scan_rvv10_gap_without_spin_orbit_coupling_eV": 2.27, "spin_orbit_coupling_included": true, "bare_ionisation_energy_eV": 7.17, "bare_electron_affinity_eV": 3.83}, "film": {"formula": "Hf", "space_group": "P6_3/mmc", "lattice_lengths_A": [3.183, 3.183, 5.022], "face": "(0001)", "cells_in_the_ending": 1, "outer_planes_before_relaxing": "Hf, Hf at 2.5 Å", "note": "The lattice lengths are the unstrained crystal's, and the bare levels the strained film's.", "bare_work_function_eV": 4.53}, "fit": "5 cells of Hf(0001) on 3 of SrTiO₃(100), with [1-100] along [011], in 45.7 Å² and 100 atoms; the film is strained by +4.0% and +0.1% in the plane and −0.9% along its normal", "values": {"electron_barrier_eV": 0.04, "hole_barrier_eV": 3.29, "work_of_separation_J_per_m2": 3.11, "shortest_distance_across_A": 2.14, "interface_dipole_eV": 0.65}, "standard_errors": {"electron_barrier_eV": 0.2, "hole_barrier_eV": 0.2, "interface_dipole_eV": 0.2}, "definitions": {"electron_barrier_eV": "The substrate's conduction edge less the Fermi level.", "hole_barrier_eV": "The Fermi level less the substrate's valence edge.", "work_of_separation_J_per_m2": "The energy to part the interface into two relaxed slabs, with the film still strained.", "shortest_distance_across_A": "The shortest distance between an atom of the substrate and one of the film.", "interface_dipole_eV": "How far joining raises the film's levels against the substrate's, from where a common vacuum level puts them.", "standard_errors": "Rough allowances for tied endings, a field in a slab, charge in r²SCAN's bands or a semimetal's gap on the k-mesh. They aren't statistical, and leave out the method's own error."}, "search": ["the learned potential PET-MAD, with D3's dispersion, relaxed 32 placings of 2 pairs of endings, and has a work of separation of 3.25 J/m² for this one", "SrTiO₃ ends, before relaxing and in one cell of its face, in TiO₂, SrO at 2.0 Å", "Hf ends, before relaxing and in one cell of its face, in Hf, Hf at 2.5 Å"], "other_endings": ["in the same DFT with SrTiO₃ ending in SrO, TiO₂ at 2.0 Å, which ranks 1.34 J/m² behind: electron barrier 0.15 eV, hole barrier 3.18 eV, dipole +3.12 eV and work of separation 1.78 J/m², with a bare ionisation energy of 4.59 eV for SrTiO₃ and Hf–O nearest across (its joined cell's furthest atom, of Hf, moved 0.66 Å; less sure, for charge in r²SCAN's own bands and states deep in a bare slab's gap)"], "bonding": "shortest distance across 2.14 Å (Hf–O, the film's atom first); contacts within 1.17 times their covalent radii and 0.7 Å of both atoms' shortest: Hf–O 21.9 per nm² at 2.14–2.38 Å, Hf–Ti 6.6 per nm² at 2.83–2.89 Å", "structure": {"cell_A": [[3.902, 3.902, 0.0], [-7.804, 3.902, 0.0], [0.0, 0.0, 43.2]], "symbols": "Sr O Ti O O Sr O Ti O O Sr O Ti O O Sr O Ti O O Sr O Ti O O Sr O Ti O O Sr O Ti O O Sr O Ti O O Sr O Ti O O Sr O Ti O O Sr O Ti O O Sr O Ti O O Sr O Ti O O Sr O Ti O O Sr O Ti O O Hf Hf Hf Hf Hf Hf Hf Hf Hf Hf Hf Hf Hf Hf Hf Hf Hf Hf Hf Hf Hf Hf Hf Hf Hf", "substrate_atoms": 75, "positions_from_the_learned_potential_A": [[-3.9, 3.9, 6.89], [-1.95, 5.85, 6.68], [-1.95, 5.85, 8.58], [-3.9, 5.85, 8.63], [-1.95, 3.9, 8.63], [-3.9, 3.9, 10.64], [-1.95, 5.85, 10.59], [-1.95, 5.85, 12.53], [-3.9, 5.85, 12.53], [-1.95, 3.9, 12.53], [-3.9, 3.9, 14.48], [-1.95, 5.85, 14.48], [-1.95, 5.85, 16.43], [-3.9, 5.85, 16.43], [-1.95, 3.9, 16.43], [-3.9, 3.9, 18.38], [-1.95, 5.85, 18.38], [-1.94, 5.85, 20.31], [-3.93, 5.86, 20.41], [-1.95, 3.91, 20.35], [-3.91, 3.94, 22.13], [-1.9, 5.92, 22.31], [-1.82, 5.72, 24.25], [-3.79, 5.7, 24.28], [-1.33, 3.9, 24.28], [-7.8, 3.9, 6.89], [-5.86, 5.85, 6.68], [1.95, 1.95, 8.58], [-0.0, 1.95, 8.63], [-5.85, 3.9, 8.63], [-7.8, 3.9, 10.64], [-5.85, 5.85, 10.59], [1.95, 1.95, 12.53], [0.0, 1.95, 12.53], [-5.85, 3.9, 12.53], [0.0, 0.0, 14.48], [1.95, 1.95, 14.48], [1.95, 1.95, 16.43], [0.0, 1.95, 16.43], [-5.85, 3.9, 16.43], [0.0, 0.0, 18.38], [1.95, 1.95, 18.38], [1.94, 1.94, 20.25], [0.01, 1.95, 20.33], [-5.85, 3.91, 20.33], [0.01, 0.01, 22.12], [-6.06, 5.65, 22.53], [2.23, 2.23, 24.3], [-0.51, 1.74, 25.46], [-6.06, 3.38, 25.47], [0.0, 3.9, 6.89], [-1.95, 1.95, 6.68], [-1.95, 1.95, 8.58], [-0.0, 5.85, 8.63], [1.95, 3.9, 8.63], [0.0, 3.9, 10.64], [-1.95, 1.95, 10.59], [-1.95, 1.95, 12.53], [-3.9, 1.95, 12.53], [1.95, 3.9, 12.53], [0.0, 3.9, 14.48], [-1.95, 1.95, 14.48], [-1.95, 1.95, 16.43], [-3.9, 1.95, 16.43], [1.95, 3.9, 16.43], [0.0, 3.9, 18.38], [-1.95, 1.95, 18.38], [-1.95, 1.96, 20.31], [-3.89, 1.95, 20.34], [1.96, 3.87, 20.41], [0.03, 3.89, 22.13], [-1.89, 1.99, 22.31], [-2.09, 2.08, 24.25], [-3.9, 2.58, 24.28], [1.79, 4.02, 24.29], [-4.22, 2.8, 36.52], [-2.43, 2.25, 34.13], [-4.21, 2.82, 31.59], [-2.41, 2.29, 29.04], [-4.19, 2.87, 26.47], [-6.56, 5.14, 36.52], [-4.77, 4.6, 34.13], [-6.55, 5.16, 31.59], [-4.76, 4.57, 29.09], [-6.63, 5.07, 26.68], [-3.44, 5.92, 36.52], [-1.65, 5.38, 34.13], [-3.42, 5.94, 31.59], [-1.62, 5.39, 29.04], [-3.48, 5.96, 26.61], [-1.1, 3.58, 36.52], [0.7, 3.03, 34.13], [-1.08, 3.6, 31.59], [0.67, 3.05, 29.09], [-1.03, 3.62, 26.46], [2.02, 4.36, 36.52], [-3.99, 7.72, 34.13], [2.04, 4.38, 31.59], [3.79, 3.79, 29.1], [2.07, 4.32, 26.61]], "relaxed_positions_A": [[-3.9, 3.9, 6.89], [-1.95, 5.85, 6.68], [-1.95, 5.85, 8.58], [-3.9, 5.85, 8.63], [-1.95, 3.9, 8.63], [-3.9, 3.9, 10.64], [-1.95, 5.85, 10.59], [-1.95, 5.85, 12.53], [-3.9, 5.85, 12.53], [-1.95, 3.9, 12.53], [-3.9, 3.9, 14.48], [-1.95, 5.85, 14.48], [-1.95, 5.85, 16.43], [-3.9, 5.85, 16.43], [-1.95, 3.9, 16.43], [-3.9, 3.9, 18.38], [-1.95, 5.85, 18.38], [-1.94, 5.86, 20.31], [-3.93, 5.86, 20.42], [-1.95, 3.92, 20.34], [-3.9, 3.93, 22.13], [-1.9, 5.91, 22.33], [-1.83, 5.73, 24.26], [-3.78, 5.71, 24.28], [-1.29, 3.91, 24.29], [-7.8, 3.9, 6.89], [-5.86, 5.85, 6.68], [1.95, 1.95, 8.58], [-0.0, 1.95, 8.63], [-5.85, 3.9, 8.63], [-7.8, 3.9, 10.64], [-5.85, 5.85, 10.59], [1.95, 1.95, 12.53], [0.0, 1.95, 12.53], [-5.85, 3.9, 12.53], [0.0, 0.0, 14.48], [1.95, 1.95, 14.48], [1.95, 1.95, 16.43], [0.0, 1.95, 16.43], [-5.85, 3.9, 16.43], [0.0, 0.0, 18.38], [1.95, 1.95, 18.38], [1.94, 1.94, 20.27], [0.0, 1.95, 20.33], [-5.86, 3.9, 20.33], [0.01, 0.01, 22.11], [-6.06, 5.65, 22.49], [2.25, 2.25, 24.26], [-0.5, 1.75, 25.47], [-6.05, 3.4, 25.47], [0.0, 3.9, 6.89], [-1.95, 1.95, 6.68], [-1.95, 1.95, 8.58], [-0.0, 5.85, 8.63], [1.95, 3.9, 8.63], [0.0, 3.9, 10.64], [-1.95, 1.95, 10.59], [-1.95, 1.95, 12.53], [-3.9, 1.95, 12.53], [1.95, 3.9, 12.53], [0.0, 3.9, 14.48], [-1.95, 1.95, 14.48], [-1.95, 1.95, 16.43], [-3.9, 1.95, 16.43], [1.95, 3.9, 16.43], [0.0, 3.9, 18.38], [-1.95, 1.95, 18.38], [-1.95, 1.97, 20.31], [-3.89, 1.96, 20.35], [1.96, 3.88, 20.41], [0.03, 3.91, 22.13], [-1.9, 2.0, 22.33], [-2.07, 2.07, 24.27], [-3.9, 2.61, 24.29], [1.81, 4.02, 24.28], [-4.21, 2.81, 36.47], [-2.41, 2.27, 34.08], [-4.19, 2.83, 31.54], [-2.41, 2.31, 29.07], [-4.15, 2.92, 26.44], [-6.55, 5.15, 36.47], [-4.75, 4.61, 34.08], [-6.53, 5.17, 31.54], [-4.75, 4.56, 29.08], [-6.61, 5.09, 26.66], [-3.43, 5.93, 36.47], [-1.63, 5.39, 34.08], [-3.41, 5.95, 31.54], [-1.59, 5.39, 29.06], [-3.46, 5.97, 26.63], [-1.09, 3.59, 36.47], [0.71, 3.05, 34.08], [-1.07, 3.61, 31.54], [0.66, 3.06, 29.08], [-0.98, 3.66, 26.43], [2.04, 4.37, 36.47], [-3.97, 7.73, 34.08], [2.05, 4.39, 31.54], [3.81, 3.81, 29.09], [2.07, 4.35, 26.63]], "largest_force_eV_per_A": 0.057}, "notes_on_the_results": {"warnings": ["The Fermi level has reached r²SCAN's own conduction band, whose carriers hold it back, so the barriers are less sure. The edges are read just behind the relaxed atoms.", "The joined cell has rearranged, moving an atom of O in SrTiO₃ by 1.4 Å, and another search could end elsewhere.", "The crystals have begun to react or mix, and the values include that. These atoms have lost at least half of their shortest bonds to their own crystal, and are bonded to the other: 2 O of SrTiO₃ (from Ti to Hf)."]}, "run_times": ["structure search with the learned potential PET-MAD and D3 (100 atoms): 230 s on 16 vCPUs (AMD EPYC).", "r²SCAN+rVV10 potentials and edges of a bulk crystal in our DFT code (5 atoms): 4 s on 16 vCPUs (AMD EPYC).", "HSE06 band edges of a bulk crystal in our DFT code (5 atoms): 5 s on 16 vCPUs (Intel Xeon).", "r²SCAN+rVV10 relaxation of a slab in our DFT code, 5 runs (25 to 100 atoms): 55 to 228 s each on 16 vCPUs (AMD EPYC).", "r²SCAN+rVV10 single point of a slab in our DFT code, 5 runs (25 to 100 atoms): 32 to 250 s each on 16 vCPUs (AMD EPYC)."]}